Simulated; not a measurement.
{"property": "local vibrational modes of a defect", "host": "zinc-blende InP", "formula": "InP", "defect": "Cd on a site of In paired with P on a site of In", "symbol": "Cd_In–P_In", "charge": "-1", "space_group_of_the_host": "F-43m", "series": ["Local modes of P on a site of In paired with another defect, in zinc-blende InP", "Local modes of Cd_In–P_In in zinc-blende InP, by charge", "Local modes of Cd_In–P_In(-1) across hosts"], "method": "Every value is calculated by DFT, and not measured, in the plane-wave PAW program VASP 6.6.1, and is in the meta-GGA r²SCAN unless it's under another method's name. The cell has 64 sites, on the lattice of r²SCAN in our DFT code, with a shifted 2×2×2 k-mesh, a cutoff of 500 eV and the PAW files Cd_GW, In_d and P_GW. Its charge has a uniform background, and its forces no correction for that. Each run began with a rough one in PBEsol, from neutral atoms, whose mismatch in charge can set off a BRMIX warning there. The form and spin that it starts from were the lowest at this charge in HSE06, in a search of many sites, shapes and spins in our DFT code, on an earlier build, in which this charge is stable for some Fermi levels. That leaves out states whose carrier spreads into the host's bands. Such a search misses a lower form in about 4% of cases. r²SCAN relaxed that start, and moved the light atom (P#1) by ±0.02 Å along three axes. The other force constants began as the perfect supercell's in r²SCAN, with guessed springs for new bonds. Those that a local mode needs were then calculated, by further moves along it, until at least 95% of it lay along calculated moves. That analysis is by our own code. To compare methods, r²SCAN, the screened hybrid HSE06 and the GGAs PBEsol and RPBE were each set to relax the defect in a cell of 64 sites with one k-point, and to move it there along the highest of those modes, up to three (only the highest of a degenerate set), allowing for a small change in their shape. All keep that one lattice. Each method's own would change its values. There is no dispersion term, spin–orbit coupling, temperature or zero-point expansion of the lattice.", "lab_check": "For modes of heavier atoms, r²SCAN passed a check against 45 measured lines in semiconductors, with none in an oxide. It found no mode for one. Its harmonic values of the rest were 2.0% off on average and 9% at worst, and its changes between defects in one host were 8% off, with the right sign in 269 of the 270 that were over 3%. HSE06 was about 2% off, and PBEsol and RPBE 3 to 4% too low. Over both H and heavier atoms, 45 isotope shifts were 4.6% off. Most of the measured lines were read in abstracts, reviews and tables, and no mode in a gap of the host's bands was among them.", "known_error": "No larger cell was tried in this host. In silicon, a cell of this size with this k-mesh mostly gave wavenumbers up to 3% lower than one of 216 sites, and another structure for H beside Pt or Ag. Harder PAW files at 950 eV changed 115 defects' modes by 0.5% on average and 7% at most. Moving every atom changed three defects' by at most 0.2%. A mode near a band's edge can count as local in one cell and not in another, and one can be missed if it's weakly localised, above all in a gap, or if it lies mostly on a displaced neighbour. Under 1,000 cm⁻¹ HSE06's values, which come from its forces, are now and then rough. ", "definitions": "A local mode here lies outside the perfect crystal's phonon bands (over 1% above their top, or in a gap and 2.5% clear of them), and has at least 30% of its kinetic energy on the light atoms and their neighbours. The defect's other atoms may have modes of their own, which are given apart, and only where they were calculated and lie over 2% above the bands. The point group is that of the atoms within about 3 Å of the defect, to 0.05 Å. Modes that it makes degenerate are given as one, at their mean, since the cell's shape and its k-points can split them, and can lower the point group too. Wavenumbers are harmonic unless they're called anharmonic, and are for each element's commonest isotope. Whether a mode shows in infrared absorption or Raman scattering isn't calculated. A light atom's force constants and own wavenumbers are with every other atom held, along its three principal axes, and aren't lines of a spectrum. Its quartiles are those of the wavenumbers among which its kinetic energy along that axis is shared once all atoms move. Inside the host's bands these are rough, since they rest mostly on the perfect crystal's force constants, and are no sharp lines. A small v is a vacancy.", "notes": ["In the search this charge was stable over less than 0.15 eV of Fermi levels in HSE06 and not stable in r²SCAN, so it may not occur in equilibrium.", "PBEsol has no value for a mode that may mix strongly with others in that method, or that it found unstable."], "structure_in_r²SCAN": {"shape": "One P lies between the sites, with 3 P at 2.23 to 2.28 Å. One Cd lies on a 4-fold site of In, with 4 P at 2.54 to 2.66 Å. A 4-fold site of In is empty, 1.33 Å from the P and 4.12 Å from the Cd. Those two atoms are 4.35 Å apart.", "point_group": "C1", "atoms_Å": {"P#1": "0.000 0.000 0.000", "P#2": "-0.590 2.053 -0.631", "P#3": "-0.631 -0.645 2.071", "P#4": "2.092 -0.627 -0.649", "Cd#5": "0.847 3.685 -2.160", "In#6": "3.682 0.849 -2.177", "P#7": "5.173 -0.689 -3.646", "P#8": "-0.670 -3.625 5.129", "In#9": "3.701 -2.135 0.800", "P#10": "-3.612 -0.688 5.137", "P#11": "-3.595 5.149 -0.712", "In#12": "-2.196 -2.218 0.719"}, "largest_force_left_eV/Å": 0.006}, "electrons_in_r²SCAN": {"net_spin_μB": 0, "least_gap_within_one_spin_at_the_k_point_eV": 1.38, "energies_of_other_net_spins_above_it_unrelaxed_with_64_sites_and_one_k_point_eV": {"2 μB": 1.38}}, "top_of_the_host's_phonon_bands_in_r²SCAN": "341 cm⁻¹, from the force constants of a perfect cell of 216 sites. Those lack the long-range field of the longest longitudinal optical waves, which may lie higher, or in a gap. Without that field a gap among the optical bands can also close, and a mode in it then isn't listed.", "local_modes": [{"r²SCAN_wavenumber_cm⁻¹": 412, "degeneracy": 1, "lies": "21% above the host's phonon bands", "shares_of_its_kinetic_energy": {"P#1": 0.53, "P#2": 0.3, "P#3": 0.13}, "moves_for_a_longest_of_1": {"P#1": "0.10 -0.81 0.58", "P#2": "-0.07 0.74 -0.09", "P#3": "-0.03 0.14 -0.47", "P#4": "-0.04 0.13 -0.12", "P#11": "0.04 -0.04 -0.03"}, "changes_of_bonds_with_those_moves": {"P#1–P#2": 1.67, "P#1–P#3": -1.19, "P#1–P#4": -0.19}, "direction_of_P#1's_move": "11° from a ⟨110⟩ direction", "by_method_with_64_sites_and_one_k_point_cm⁻¹": {"r²SCAN": 413, "HSE06": 428, "PBEsol": 401, "RPBE": 412}, "methods'_range_as_%_of_their_mean": 6.5}, {"r²SCAN_wavenumber_cm⁻¹": 391, "degeneracy": 1, "lies": "15% above the host's phonon bands", "shares_of_its_kinetic_energy": {"P#1": 0.51, "P#3": 0.18, "P#4": 0.18, "P#2": 0.09}, "moves_for_a_longest_of_1": {"P#1": "-0.75 0.30 0.59", "P#2": "0.20 -0.33 -0.17", "P#3": "0.21 -0.09 -0.56", "P#4": "0.59 0.00 -0.09", "P#7": "-0.04 -0.03 0.04", "P#8": "0.03 -0.02 0.05"}, "changes_of_bonds_with_those_moves": {"P#1–P#2": -0.62, "P#1–P#3": -1.21, "P#1–P#4": 1.51}, "direction_of_P#1's_move": "19° from a ⟨110⟩ direction", "by_method_with_64_sites_and_one_k_point_cm⁻¹": {"r²SCAN": 392, "HSE06": 408, "PBEsol": 381, "RPBE": 391}, "methods'_range_as_%_of_their_mean": 6.8}, {"r²SCAN_wavenumber_cm⁻¹": 285, "degeneracy": 1, "lies": "in the gap between the host's phonon bands, from 179 to 295 cm⁻¹", "motion": "It's mostly a motion of other atoms, with under a tenth of its kinetic energy on P#1.", "shares_of_its_kinetic_energy": {"P#3": 0.28, "P#8": 0.14, "P#10": 0.09, "P#11": 0.06, "P#4": 0.04}, "moves_for_a_longest_of_1": {"P#1": "-0.06 -0.01 -0.03", "P#2": "0.12 -0.12 0.14", "P#3": "-0.72 0.69 0.02", "P#4": "0.28 0.15 -0.17", "In#6": "0.00 -0.05 0.04", "P#7": "-0.08 0.09 -0.14", "P#8": "-0.35 0.41 -0.44", "P#10": "-0.39 0.21 0.35", "P#11": "-0.30 0.38 0.04"}, "changes_of_bonds_with_those_moves": {"P#1–P#2": -0.2, "P#1–P#4": 0.32}, "note": "In a cell of 64 sites with one k-point it changed its shape, or by over 6%, so its value is less sure, and the methods aren't compared on it."}, {"r²SCAN_wavenumber_cm⁻¹": 278, "degeneracy": 1, "lies": "in the gap between the host's phonon bands, from 179 to 295 cm⁻¹", "motion": "It's mostly a motion of other atoms, with under a tenth of its kinetic energy on P#1.", "shares_of_its_kinetic_energy": {"P#4": 0.24, "P#7": 0.21, "P#3": 0.14, "P#8": 0.07, "P#10": 0.06, "P#2": 0.04}, "moves_for_a_longest_of_1": {"P#1": "0.01 -0.05 0.05", "P#2": "0.16 -0.02 -0.38", "P#3": "0.45 -0.53 0.33", "P#4": "-0.23 0.56 -0.79", "Cd#5": "-0.04 0.01 0.03", "In#6": "0.02 -0.10 -0.01", "P#7": "-0.65 -0.09 0.67", "P#8": "-0.19 0.36 -0.37", "In#9": "0.04 -0.04 0.10", "P#10": "-0.38 -0.03 0.34", "P#11": "-0.02 0.16 0.10"}, "changes_of_bonds_with_those_moves": {"P#1–P#2": 0.11, "P#1–P#3": 0.27, "P#1–P#4": -0.15}}, {"r²SCAN_wavenumber_cm⁻¹": 273, "degeneracy": 1, "lies": "in the gap between the host's phonon bands, from 179 to 295 cm⁻¹", "motion": "It's mostly a motion of other atoms, with under a tenth of its kinetic energy on P#1.", "shares_of_its_kinetic_energy": {"P#2": 0.59, "P#3": 0.1, "P#4": 0.04, "P#1": 0.04, "P#11": 0.03}, "moves_for_a_longest_of_1": {"P#1": "0.04 -0.18 0.17", "P#2": "-0.27 -0.25 -0.93", "P#3": "-0.03 0.29 0.28", "P#4": "-0.02 -0.26 0.06", "P#7": "0.03 -0.04 -0.07", "P#8": "0.01 -0.09 -0.01", "P#10": "0.08 0.02 -0.12", "P#11": "-0.14 0.19 0.02"}, "changes_of_bonds_with_those_moves": {"P#1–P#2": 0.33}}, {"r²SCAN_wavenumber_cm⁻¹": 268, "degeneracy": 1, "lies": "in the gap between the host's phonon bands, from 179 to 295 cm⁻¹", "motion": "It's mostly a motion of other atoms, with under a tenth of its kinetic energy on P#1.", "shares_of_its_kinetic_energy": {"P#4": 0.51, "P#3": 0.18, "P#1": 0.06, "P#2": 0.05, "P#7": 0.03}, "moves_for_a_longest_of_1": {"P#1": "-0.30 0.09 0.17", "P#2": "0.01 0.14 0.29", "P#3": "0.34 0.41 0.25", "P#4": "-0.26 -0.69 -0.67", "P#7": "0.17 0.03 -0.15", "P#8": "-0.03 0.10 -0.07", "P#10": "0.06 0.03 -0.09", "P#11": "0.06 -0.08 0.03", "In#12": "-0.06 -0.06 -0.06"}, "changes_of_bonds_with_those_moves": {"P#1–P#3": -0.2, "P#1–P#4": 0.49}}, {"r²SCAN_wavenumber_cm⁻¹": 266, "degeneracy": 1, "lies": "in the gap between the host's phonon bands, from 179 to 295 cm⁻¹", "motion": "It's mostly a motion of other atoms, with under a tenth of its kinetic energy on P#1.", "shares_of_its_kinetic_energy": {"P#3": 0.48, "P#4": 0.2, "P#2": 0.12, "In#12": 0.07}, "moves_for_a_longest_of_1": {"P#1": "0.00 0.13 -0.06", "P#2": "-0.48 0.10 -0.09", "P#3": "-0.70 -0.69 -0.17", "P#4": "0.08 -0.40 -0.50", "P#7": "0.03 0.05 -0.10", "P#8": "0.05 -0.06 0.03", "P#10": "-0.10 0.05 0.03", "P#11": "0.02 -0.06 0.04", "In#12": "0.11 0.11 0.12"}, "changes_of_bonds_with_those_moves": {"P#1–P#2": 0.11, "P#1–P#3": 0.33, "P#1–P#4": 0.35}}, {"r²SCAN_wavenumber_cm⁻¹": 262, "degeneracy": 1, "lies": "in the gap between the host's phonon bands, from 179 to 295 cm⁻¹", "motion": "It's mostly a motion of other atoms, with under a tenth of its kinetic energy on P#1.", "shares_of_its_kinetic_energy": {"P#2": 0.67, "P#3": 0.09, "P#4": 0.06, "Cd#5": 0.02}, "moves_for_a_longest_of_1": {"P#1": "-0.05 0.03 -0.07", "P#2": "0.93 0.22 -0.31", "P#3": "-0.32 -0.14 0.06", "P#4": "-0.13 -0.25 0.05", "Cd#5": "-0.08 -0.04 0.03", "P#7": "0.05 -0.01 -0.05", "P#8": "0.00 -0.09 0.06", "P#11": "-0.05 0.01 -0.01"}, "changes_of_bonds_with_those_moves": {"P#1–P#3": 0.25}}, {"r²SCAN_wavenumber_cm⁻¹": 213, "degeneracy": 1, "lies": "in the gap between the host's phonon bands, from 179 to 295 cm⁻¹", "shares_of_its_kinetic_energy": {"P#1": 0.76, "P#3": 0.05, "P#4": 0.04, "P#2": 0.02}, "moves_for_a_longest_of_1": {"P#1": "-0.59 -0.51 -0.62", "P#2": "0.00 -0.17 0.00", "P#3": "0.04 0.04 -0.25", "P#4": "-0.21 0.02 0.00", "In#12": "0.05 0.05 0.00"}, "direction_of_P#1's_move": "5° from a ⟨111⟩ direction"}, {"r²SCAN_wavenumber_cm⁻¹": 187, "degeneracy": 1, "lies": "in the gap between the host's phonon bands, from 179 to 295 cm⁻¹", "shares_of_its_kinetic_energy": {"P#1": 0.24, "P#4": 0.23, "In#9": 0.07, "P#3": 0.07, "In#6": 0.06, "P#2": 0.06}, "moves_for_a_longest_of_1": {"P#1": "0.80 -0.43 -0.42", "P#2": "0.23 -0.44 0.02", "P#3": "0.33 0.03 -0.41", "P#4": "0.82 -0.33 -0.41", "Cd#5": "0.07 0.05 0.01", "In#6": "-0.21 -0.10 0.13", "In#9": "-0.22 0.16 -0.09", "In#12": "-0.11 0.00 -0.04"}, "direction_of_P#1's_move": "18° from a ⟨111⟩ direction"}], "light_atoms_in_r²SCAN": [{"atom": "P#1", "neighbours_Å": {"P#2": 2.228, "P#3": 2.259, "P#4": 2.279}, "principal_axes": [{"axis": "0.06 -0.78 0.62", "force_constant_eV/Å²": 12.1, "own_wavenumber_cm⁻¹": 326, "quartiles_cm⁻¹": [180, 410, 410]}, {"axis": "0.77 -0.36 -0.52", "force_constant_eV/Å²": 10.9, "own_wavenumber_cm⁻¹": 310, "quartiles_cm⁻¹": [190, 390, 390]}, {"axis": "0.63 0.51 0.58", "force_constant_eV/Å²": 5.84, "own_wavenumber_cm⁻¹": 226, "quartiles_cm⁻¹": [210, 210, 210]}]}], "bonds_by_method_with_64_sites_and_one_k_point_Å": {"mean from P#1 to P#2, P#3 and P#4": {"r²SCAN": 2.255, "HSE06": 2.253, "PBEsol": 2.266, "RPBE": 2.26}}, "host_crystal": {"primitive_cell_Å": ["2.9534 -2.9534 0.0000", "-2.9534 0.0000 -2.9533", "2.9534 2.9534 0.0000"], "supercell_matrices": {"64 sites": [[-2, -4, -2], [-2, 0, 2], [-2, 0, -2]]}}, "run_times": ["r²SCAN relaxation, force constants and local modes, in VASP, in the small cell, on a 2×2×2 k-mesh (64 atoms): 12,428 s on 32 vCPUs (AMD EPYC).", "r²SCAN relaxation and displacements, in VASP, in the small cell (64 atoms): 845 s on 16 vCPUs (Intel Xeon).", "HSE06 relaxation and displacements, in VASP, in the small cell (64 atoms): 3,016 s on 32 vCPUs (AMD EPYC).", "PBEsol relaxation and displacements, in VASP, in the small cell (64 atoms): 642 s on 16 vCPUs (AMD EPYC).", "RPBE relaxation and displacements, in VASP, in the small cell (64 atoms): 533 s on 16 vCPUs (AMD EPYC).", "r²SCAN single point at another spin, in VASP, in the small cell (64 atoms): 204 s on 16 vCPUs (AMD EPYC)."]}